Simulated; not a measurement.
{"film": "amorphous In–Zn oxide (In:Zn = 2:1)", "defect": "an oxygen vacancy", "series": "Oxygen vacancies in amorphous In–Zn oxide (In:Zn = 2:1), from site to site", "method": "Plane-wave PAW DFT in our DFT code, at the one k-point (¼, ¼, ¼) and at the film's own fixed lattice. r²SCAN found the structures, with the middle of a smooth cutoff at 330 eV in the searches and then at 540 eV. HSE06, DD-PBE0 and HISS are single points at those structures, at 510 eV. DD-PBE0 has 1/ε∞ = 0.246 of exact exchange, by the film's calculated ε∞, and HISS is a double range-separated hybrid. An even number of electrons was relaxed without spin, and then tested for a lower magnetic state in r²SCAN, but in the hybrids only at saddles with a narrow gap. \"HSE06, relaxed\" is no single point, but has each structure converged again in HSE06. At each charge DFT relaxed starting structures about the site, and for a full shell that stayed there a learned potential proposed more. The lowest form at the site was taken, which needn't be the lowest in the cell. Where hops were searched, it then settled, step by step, into any lower minimum that it reaches with its electrons kept, either over less than 0.2 eV or, if that minimum is no hop away, by a way no higher than its lowest hop. Values are for the settled form unless they say otherwise. A vacancy lies at that O site of the perfect film which is left over when all O are matched to those by the least movement, so it can move while trapped electrons stay on some of the same metals. An ionised one often settles at another site, and its main level then includes that move. Annealing, which wasn't done, would let an ionised one find lower sites and the glass close up further about it, and so raise its levels. A hop moves an O or H by over 1.5 Å to another site, or changes what an H is bonded to. It keeps any trapped electrons at every minimum and saddle on its way, and in r²SCAN has a barrier back of at least 0.15 eV. Its barrier is r²SCAN's highest saddle over the start, with no zero-point energy or correction for images. Where it has several, those within 0.1 eV of that one were tested too, and some lower ones, as where its prefactor is large. Its rate adds the waiting time over any of them that lengthens the wait by a quarter or more in some method. An untested one may still be the slowest. A rate is along that one way, and counts no time in any minimum but the start. A hop's end may fall further. A single hop may be undone, so these aren't the activation energies of diffusion. Climbing-image nudged elastic bands (NEBs) ran towards the likeliest neighbouring minima. A saddle was sought at each hump, and any that converged was relaxed down both sides, until saddles, or NEBs with no hump, joined the two ends, or a few rounds had run. The lowest hops found are given, with each sort of end in turn. Rates are from harmonic transition-state theory with quantum modes and no thermal expansion, times Skodje and Truhlar's tunnelling factor for a parabolic barrier. A prefactor is one saddle's rate divided by exp(−barrier/kT), so it includes the zero-point energy, which the barrier leaves out. Every method's rate has r²SCAN's prefactor, in which any other mode within 15 cm⁻¹ of zero counts as 15. The modes are the whole cell's, at the lower cutoff. Structures and charges are r²SCAN's. In, Ga and Zn count as bonded to O within 2.65, 2.35 and 2.5 Å, and to H within 2.45, 2.2 and 2.25. A bond to O is broken or made if it passes that by 0.15 Å on both sides. Coordinates are in Å from the O, the vacant site, the H or the middle of two H.", "film's_making": "The film is modelled by 8 cubic, periodic and stoichiometric cells of 168 atoms, with no surface and no hydrogen of their own. A learned potential cooled each from a melt, at 30 K/ps from 1,900 to 700 K, at no pressure. Most compositions were cooled more slowly, but those like this one then tend to crystallise. r²SCAN relaxed the cells to zero pressure, though a cube keeps a shear stress of about 1 GPa, and aged them: it put a vacancy (neutral, and +2) or a proton at each O, or a hydride beside each metal atom, relaxed, undid that and relaxed again, and kept any form that was over 0.04 eV lower with no O–O or metal–metal bond. A wider search can still find lower ones. A sputtered or ALD film isn't made so, and its structure may differ.", "known_errors": "At 34 sites r²SCAN's search was repeated with twice the effort and another seed. Of their 50 lowest barriers, 37 stayed within 0.05 eV. The rest moved by a median of 24%, and three several-fold, mostly as the defect began in another form. At the full cutoff and with opposite finite differences, 12 hops' r²SCAN prefactors moved by 0.08 of a decade (root mean square; 20%), but the harmonic approximation itself wasn't tested. Converged again in cells eight times as large, in r²SCAN at the lower cutoff, 61 barriers moved by 0.10 eV (root mean square; 12% of their mean), and most where the defect rearranges the film widely. Nine more had saddles whose filled level lay over r²SCAN's conduction edge or within 0.3 eV of it, and at least four of those ionised. Even with their electrons kept at the defect, the nine fell by 25% on average (17% in HSE06 at those structures), and two by over 75%. At the same structures, 31 r²SCAN barriers differed in VASP by 0.05 eV (root mean square; 6%). Against the RPA at the same structures, 36 barriers of defects with H were on average 12% lower in r²SCAN, and 7 to 8% in HSE06 and DD-PBE0, while HISS's scattered by 12%. For 24 of bare vacancies, the root mean square difference was 5% in HSE06 and DD-PBE0, 10% in r²SCAN and 14% in HISS. ", "lab_check": "We found no measured barrier or rate that is known to be this defect's, so these values are unchecked. Models of films' anneals and transistors' drift that were built on like calculations have missed their tests against measurements.", "cell": {"atoms": "In48 Zn24 O96", "side_Å": 13.01, "film's_density_g/cm³": 6.48}, "site": "cell 7, site 121 (In2Zn), an O that was chosen at random, apart from its cell's others", "charges": [{"charge": "+2", "start": {"vacant_O_site_in_the_perfect_film,_which_isn't_the_chosen_one": {"its_metals_(and_how_many_O_each_has)": "Zn at 1.90 Å (4 O), Zn at 2.06 Å (5 O), In at 2.19 Å (6 O), In at 2.34 Å (6 O)", "Bader_charge_e": -1.29, "electron's_potential_energy_over_the_mean_at_O_eV": 0.68}}, "search": "22 relaxations at neighbouring places, 37 NEBs and 38 saddles", "hops": [{"hop": "the vacancy moves", "saddles_on_the_way": 1, "film's_change": {"furthest_move": "O by 2.65 Å", "move_over_0.5_Å": "1 O and 2 Zn", "bonds_broken": "3 In–O", "bonds_made": "2 In–O and 2 Zn–O"}, "saddle": {"its_unstable_mode_moves_most": "O", "moving_O's_metals": "Zn at 1.90 Å (4 O), Zn at 2.01 Å (4 O), In at 2.61 Å (6 O)", "atoms_within_3.5_Å_of_the_moving_O_xyz": "O 0.00 0.00 0.00; Zn -1.17 0.85 1.24; Zn -1.22 -1.13 -1.13; In 1.85 -1.74 -0.61; O 0.46 -1.56 -2.18; In 1.90 1.94 -0.38; O 2.58 0.21 -1.23; O -1.57 -2.70 0.16; O 0.70 2.14 -2.24; O -2.94 -0.18 1.24; In 1.17 0.24 -3.02; O -0.44 1.72 2.76; O -2.17 2.61 0.43", "imaginary_wavenumber_cm⁻¹": 56}, "end": {"metals_about_the_emptied_site": "In3Zn"}, "end_over_the_start_eV": {"r²SCAN": 0.56, "HSE06": 0.55, "DD-PBE0": 0.55, "HISS": 0.57, "HSE06, relaxed": 0.54}, "barrier_eV": {"r²SCAN": 0.88, "HSE06": 0.98, "DD-PBE0": 0.97, "HISS": 1.1, "HSE06, relaxed": 0.96}, "barrier's_range_across_methods": {"eV": 0.22, "percent_of_their_mean": 23}, "zero-point_change_eV": -0.03, "rates": {"100 °C": {"prefactor_THz": 49.0, "log10_of_the_rate_per_second": {"r²SCAN": 1.8, "HSE06": 0.5, "DD-PBE0": 0.5, "HISS": -1.2, "HSE06, relaxed": 0.8}, "range_in_decades": 3.0}, "250 °C": {"prefactor_THz": 45.0, "log10_of_the_rate_per_second": {"r²SCAN": 5.2, "HSE06": 4.2, "DD-PBE0": 4.3, "HISS": 3.1, "HSE06, relaxed": 4.4}, "range_in_decades": 2.1}, "400 °C": {"prefactor_THz": 43.0, "log10_of_the_rate_per_second": {"r²SCAN": 7.1, "HSE06": 6.3, "DD-PBE0": 6.3, "HISS": 5.4, "HSE06, relaxed": 6.5}, "range_in_decades": 1.7}}}, {"hop": "the vacancy moves", "saddles_on_the_way": 4, "film's_change": {"furthest_move": "O by 2.24 Å", "move_over_0.5_Å": "8 O and 2 In", "bonds_broken": "4 In–O and 4 Zn–O", "bonds_made": "5 In–O and 4 Zn–O"}, "saddle": {"its_unstable_mode_moves_most": "O", "moving_O's_metals": "In at 2.06 Å (6 O), In at 2.10 Å (5 O), Zn at 2.33 Å (5 O)", "atoms_within_3.5_Å_of_the_moving_O_xyz": "O 0.00 0.00 0.00; In -0.78 0.10 -1.91; In 0.57 0.09 2.02; Zn -0.47 -2.25 0.38; O 0.82 -1.92 1.78; O -1.66 -1.79 -1.28; O 1.12 -1.23 -2.39; O 1.28 2.04 1.90; In 2.66 -0.15 -1.58; O -2.67 1.17 -1.40; In -2.82 -0.34 1.64; O -1.39 0.50 2.96", "imaginary_wavenumber_cm⁻¹": 130}, "end": {"metals_about_the_emptied_site": "In3"}, "end_over_the_start_eV": {"r²SCAN": 0.3, "HSE06": 0.49, "DD-PBE0": 0.48, "HISS": 0.66}, "barrier_eV": {"r²SCAN": 0.94, "HSE06": 1.08, "DD-PBE0": 1.07, "HISS": 1.23, "HSE06, relaxed": 1.06}, "barrier's_range_across_methods": {"eV": 0.29, "percent_of_their_mean": 27}, "zero-point_change_eV": -0.07, "rates": {"100 °C": {"prefactor_THz": 670.0, "log10_of_the_rate_per_second": {"r²SCAN": 2.1, "HSE06": 0.3, "DD-PBE0": 0.3, "HISS": -1.8, "HSE06, relaxed": 0.4}, "range_in_decades": 3.9}, "250 °C": {"prefactor_THz": 540.0, "log10_of_the_rate_per_second": {"r²SCAN": 5.7, "HSE06": 4.4, "DD-PBE0": 4.4, "HISS": 2.9, "HSE06, relaxed": 4.5}, "range_in_decades": 2.8}, "400 °C": {"prefactor_THz": 490.0, "log10_of_the_rate_per_second": {"r²SCAN": 7.7, "HSE06": 6.6, "DD-PBE0": 6.7, "HISS": 5.5, "HSE06, relaxed": 6.7}, "range_in_decades": 2.2}}, "notes": ["At the end, relaxing in HSE06 led to another structure, with a move of 0.9 Å, so that has no value."]}, {"hop": "the vacancy moves", "saddles_on_the_way": 1, "film's_change": {"furthest_move": "O by 2.12 Å", "move_over_0.5_Å": "1 O", "bonds_broken": "1 In–O and 1 Zn–O", "bonds_made": "2 Zn–O"}, "saddle": {"its_unstable_mode_moves_most": "O", "moving_O's_metals": "In at 2.10 Å (4 O), In at 2.14 Å (5 O), Zn at 2.38 Å (5 O)", "atoms_within_3.5_Å_of_the_moving_O_xyz": "O 0.00 0.00 0.00; In -1.67 0.26 1.25; In 0.79 1.95 0.35; Zn 0.07 -2.37 -0.19; O -1.66 -1.91 -0.95; O -0.68 1.94 1.88; Zn 0.78 -0.81 2.65; O 2.47 1.24 -0.86; In -1.16 -0.72 -2.56; O -1.12 -1.25 2.68; O 2.03 -2.42 -0.70; In 2.78 -0.69 -1.61; O 0.96 -1.44 -2.88; Zn -1.66 2.54 -1.49", "imaginary_wavenumber_cm⁻¹": 144}, "end": {"metals_about_the_emptied_site": "In3Zn"}, "end_over_the_start_eV": {"r²SCAN": 0.86, "HSE06": 0.77, "DD-PBE0": 0.77, "HISS": 0.76, "HSE06, relaxed": 0.77}, "barrier_eV": {"r²SCAN": 1.29, "HSE06": 1.26, "DD-PBE0": 1.26, "HISS": 1.34, "HSE06, relaxed": 1.26}, "barrier's_range_across_methods": {"eV": 0.08, "percent_of_their_mean": 6}, "zero-point_change_eV": -0.02, "rates": {"100 °C": {"prefactor_THz": 36.0, "log10_of_the_rate_per_second": {"r²SCAN": -3.9, "HSE06": -3.4, "DD-PBE0": -3.5, "HISS": -4.5, "HSE06, relaxed": -3.4}, "range_in_decades": 1.1}, "250 °C": {"prefactor_THz": 35.0, "log10_of_the_rate_per_second": {"r²SCAN": 1.1, "HSE06": 1.4, "DD-PBE0": 1.4, "HISS": 0.7, "HSE06, relaxed": 1.5}, "range_in_decades": 0.8}, "400 °C": {"prefactor_THz": 35.0, "log10_of_the_rate_per_second": {"r²SCAN": 3.9, "HSE06": 4.1, "DD-PBE0": 4.1, "HISS": 3.5, "HSE06, relaxed": 4.1}, "range_in_decades": 0.6}}}]}, {"charge": "0", "start": {"vacant_O_site_in_the_perfect_film": {"its_metals_(and_how_many_O_each_has)": "Zn at 1.90 Å (4 O), In at 2.05 Å (5 O), In at 2.08 Å (5 O)", "Bader_charge_e": -1.27, "electron's_potential_energy_over_the_mean_at_O_eV": 0.05}, "trapped_electrons": {"of_the_highest_filled_level": "In with 4 O has 22% (and gains 0.69 e), In with 4 O has 13% (and gains 0.42 e)", "closest_of_those_metals": "In–In at 2.94 Å, against 3.76 in the perfect film"}}, "search": "13 relaxations at neighbouring places, 11 NEBs and 12 saddles", "ionising": "It can give electrons to the conduction band. In r²SCAN the lowest such way found has its top 0.86 eV over the start. That is only an upper bound, and has no rate, since the band lies well over its true edge at this k-point.", "hops": "None with a converged saddle and its electrons trapped all the way was found within about 3.5 eV, which doesn't show that there is none."}], "note_on_the_runs": "A run of rough relaxations has up to four, with the time of all and the steps of the longest.", "run_times": ["rough r²SCAN relaxations of a search, in our DFT code, 7 runs (167 atoms): 62 to 572 s each on 4 vCPUs (AMD EPYC).", "rough r²SCAN bands, with their saddles and descents, in our DFT code, 48 runs (167 atoms): 124 to 1,313 s each on 8 vCPUs (AMD EPYC).", "rough r²SCAN relaxations of a search, in our DFT code, 3 runs (167 atoms): 204 to 237 s each on 8 vCPUs (AMD EPYC).", "r²SCAN saddle search and single point, in our DFT code, 4 runs (167 atoms): 246 to 380 s each on 8 vCPUs (AMD EPYC, Intel Xeon).", "single points in HSE06, DD-PBE0, HISS, with the search for lower states, in our DFT code, 5 runs (167 atoms): 38 to 67 s each on one H200.", "HSE06 saddle search and single point, in our DFT code, 2 runs (167 atoms): 26 to 32 s each on one H200.", "r²SCAN relaxation and single point, in our DFT code, 3 runs (167 atoms): 192 to 255 s each on 8 vCPUs (AMD EPYC).", "HSE06 relaxation and single point, in our DFT code, 2 runs (167 atoms): 19 to 24 s each on one H200.", "the whole cell's rough r²SCAN force constants, by finite differences, in our DFT code, 3 runs (167 atoms): 178 to 207 s each on one H200.", "the whole cell's rough r²SCAN force constants, by finite differences, in our DFT code (167 atoms): 201 s on one H100.", "single points in HSE06, DD-PBE0, HISS, with the search for lower states, in our DFT code (167 atoms): 45 s on one H100.", "HSE06 saddle search and single point, in our DFT code (167 atoms): 31 s on one H100.", "HSE06 relaxation and single point, in our DFT code (167 atoms): 26 s on one H100."]}